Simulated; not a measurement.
{"formula": "RbNa(NH2)2", "space_group": "Pnma", "property": "Bader charges", "method": {"name": "r²SCAN+rVV10, with Bader's analysis of the density", "program": "our DFT code", "known_error": "In our tests on over 100 crystals, our DFT code's and VASP's mean charges of an element differed by 0.01 e in the median, and by about 0.3 e at most, in perchlorates, where our DFT code's match a calculation with all the electrons."}, "notes": ["Sites are numbered by element in the order of the structure's list, and are given only where an element's atoms differ by 0.05 e or more.", "A Bader charge is not an oxidation state: in a salt it's usually smaller, and in an alloy it also counts how the atoms share the space.", "Our own script averages the atoms' charges, and gives any maximum of the density on a bond between two like atoms of a non-metal or metalloid to those atoms.", "The remaining notes are on the crystal's structure and ground state.", "The gap in r²SCAN+rVV10 is typically 20 to 30% too narrow, by our tests."], "values": {"mean_charges_e": {"Rb": 0.83, "Na": 0.84, "N": -1.4, "H": 0.28}, "charges_of_unlike_sites_e": {"N1": -1.35, "N2": -1.45}, "mean_basin_volumes_Å3": {"Rb": 26.0, "Na": 9.3, "N": 20.3, "H": 4.8}}, "structure": {"cell": {"a": 7.521, "b": 3.98, "c": 12.694}, "sites": [["Rb", "4c", 0.1542, 0.25, 0.2292], ["Na", "4c", 0.3541, 0.25, 0.4998], ["N", "4c", 0.1081, 0.25, 0.6244], ["N", "4c", 0.1197, 0.25, 0.8929], ["H", "4c", 0.1056, 0.25, 0.8126], ["H", "4c", 0.2555, 0.25, 0.9008], ["H", "8d", 0.0467, 0.0519, 0.5874]], "relaxed_in": "r²SCAN+rVV10", "starting_structure": "a guess, made by putting other elements into another crystal's structure, and relaxing or resizing it with learned potentials"}, "ground_state": {"method": "r²SCAN+rVV10", "program": "our DFT code", "energy_above_hull_meV_per_atom": 0, "magnetic_order": "none"}, "run_times": {"this_property": ["Our DFT code, r²SCAN+rVV10 single point with Bader charges (32 atoms, 120 k-points): 16 s on 16 vCPUs (Intel Xeon)."]}}